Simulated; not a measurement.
{"formula": "NbRhPt4", "space_group": "Cmmm", "property": "orbital make-up of the electronic states", "method": {"name": "r²SCAN, with Löwdin's projections of the states", "program": "our DFT code", "known_error": "In our tests on 61 crystals, our DFT code and VASP agreed within 0.05 eV on a centre and 1 point on a share nine times in ten, but another choice of orbitals often changes a share by 10 to 60% of itself, and typically moves a centre by 0.1 eV, or by 0.3 for an early metal's d and 0.7 for a metal's p."}, "notes": ["Our DFT code projects the states on free atoms' orbitals, made orthogonal by Löwdin's method, and our own script averages over energy, so counts and shares are approximate.", "A shell's centre is the mean energy of the middle 80% of its filled states, over all its element's atoms, and its marks are the means around their 10% and 90% points. Its count includes its share of the bonds, so a formally empty shell has one too.", "Energies are from the Fermi level, and states are counted down to −12 eV, or −17 for Nb 4d. A shell may have gaps between its marks, so its centre is a mean and needn't be a level. Weight in a distant band can pull a mark far out, and the centre too.", "Densities of states are of both spins, and are converged to about 5%, except beside narrow peaks and in dips. Those at the Fermi level are averaged over about 0.1 eV, so beside a steep edge they take in its tail.", "The rest of the states lies in shells that aren't named, such as most elements' outer s, or in no orbital, as between the atoms. Most metals' empty p shells aren't projected on, so their neighbours' counts and shares take in part of that weight.", "These states are calculated without spin–orbit coupling, which would split Pt 5d."], "caution": "The crystal's structure or ground state is in some doubt; see the notes after the results.", "values": {"filled_shells": {"Nb 4d": {"electrons_per_atom": 4.0, "centre_eV": -3.89, "lower_mark_eV": -6.4, "upper_mark_eV": -1.2}, "Rh 4d": {"electrons_per_atom": 8.2, "centre_eV": -3.1, "lower_mark_eV": -5.8, "upper_mark_eV": -0.8}, "Pt 5d": {"electrons_per_atom": 8.9, "centre_eV": -3.76, "lower_mark_eV": -6.2, "upper_mark_eV": -1.2}}, "states_at_the_fermi_level_per_eV_per_atom": 0.84, "mean_states_per_eV_per_atom_in_ranges_from_the_fermi_level": {"−1.5 to 0 eV": 0.79, "−0.3 to 0 eV": 0.84, "0 to 0.3 eV": 0.86, "0 to 1.5 eV": 0.69}, "shares_at_the_fermi_level_percent": {"Pt 5d": 55, "Rh 4d": 25, "Nb 4d": 10, "the rest": 10}, "states_at_the_fermi_level_per_eV_per_atom_of_its_element": {"Nb 4d": 0.52, "Rh 4d": 1.25, "Pt 5d": 0.69}}, "structure": {"cell": {"a": 3.908, "b": 11.898, "c": 3.942}, "sites": [["Nb", "2a", 0, 0, 0], ["Rh", "2c", 0.5, 0, 0.5], ["Pt", "4i", 0, 0.3416, 0], ["Pt", "4j", 0, 0.1638, 0.5]], "relaxed_in": "r²SCAN", "starting_structure": "a guess, made by putting other elements into another crystal's structure, and relaxing or resizing it with learned potentials"}, "ground_state": {"method": "r²SCAN", "program": "our DFT code", "energy_above_hull_meV_per_atom": 0, "magnetic_order": "ferromagnetic", "kind_of_order_is_decided_in_this_method": false}, "notes_on_the_results": {"notes": ["Within 1.5 eV of the Fermi level the density of states, per eV and atom and averaged over about 0.1 eV, is highest (1.39) at −1.45 eV. Within 1.5 eV of the Fermi level it is lowest (0.42) at +0.55 eV.", "The remaining notes are on the crystal's structure and ground state.", "The magnetic order is undecided, since the lowest states are too close to rank with confidence. DFT often gives a metal weak moments that the real one lacks, so this one's may not be real.", "The moments vanish in a run with spin–orbit coupling, so the magnetic order that is given may exist only without it."]}, "run_times": {"this_property": ["Our DFT code, r²SCAN single point with density of states (6 atoms, 900 k-points, 5,508-point k-mesh for the density of states, spin-polarised): 69 s on 16 vCPUs (AMD EPYC)."]}}